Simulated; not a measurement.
{"series": "Thermal ALD on NiAl(110) from Ni(iPr-amd)2", "what_changes": "the co-reactant", "about": "These values are gathered from the members' own records, and the series may have further members that aren't given here. A pair of members is compared in the methods that have both. The methods disagree on it if two put it in opposite orders, each by more than any stated margin, and it's otherwise too close to tell if one is within that margin. Signs are counted likewise. A percentage is null where the mean size is within the margin. Agreement between methods doesn't show that they're right.", "quantities": [{"quantity": "the lowest temperature at which the film grows, limited or not, in K", "methods_and_checks": ["Our own mean-field simulations of thermal ALD on one face of the film, every 25 °C from 50 to 650 °C, with rate constants from plane-wave DFT: rev-vdW-DF2's structures and vibrations, and each functional's single points. Doses are 10 Pa of the precursor for 2 s and 100 Pa of each co-reactant for 10 s. optB88-vdW is close kin to rev-vdW-DF2, and RPBE has no dispersion, which can give a molecule a false barrier to landing. The model has only the film's own surface and buries free carbon only where a quantity says so, so it can miss the decomposition that ends a real window. It assumes that by-products never return, so that an uphill cycle can run, that a dose of Si or B limits itself, and that just one layer of a compound film can react in a cycle, and mixes freely. It also assumes that H and a co-reactant's own species don't crowd the precursor's, though in DFT's layers they do. Many windows rest on that, so a note gives rev-vdW-DF2's value with shared crowding where it differs. Each cycle has its own list of steps, whose choice can change a carbon-bearing precursor's growth hundreds of times, and decide whether there is any. A full layer can jam, since a step's products need their whole size in it, which can give a false lack of growth. Growth can be very sensitive to those sizes: making one residue 7% smaller cut one cycle's a hundredfold, and giving fragments that differ only in H their own sizes, in place of one, moved some onsets by over 200 K, in several functionals alike. Growth counts as the film's where it's near its composition, the precursor doesn't go on depositing with its residues, and no one foreign solid stays favoured, with over one atom a nm² of its foreign elements on the face, through all the doses (in unlimited growth, the precursor's) of the last cycle, or of most of the last ones where they swing. One usually is after some dose, so a real film may be impure. Growth doesn't count as self-limited where a longer dose of the precursor, or of a co-reactant with Al or Zn, was found to raise the deposit steeply, to several layers. All four functionals put every checked deposition from a halide, a carbonyl or RuO4 too far uphill, by about half of its enthalpy's mean size, so a lack of growth, or etching, may be false even where they agree. This model missed our pass mark against published processes (70% of each outcome right, and temperatures within 50 K, better than guessing their median and 75% in order). So did an earlier version, whose cases guided its changes. It ran at its own doses, on flat faces, and is fitted to no case, but wasn't built blind to any. Growth counted, self-limited or not, at any temperature that the paper tried, unless one foreign solid stayed favoured. The figures are rev-vdW-DF2's. Its new cases are too few for a pass. Of 6 processes that grew the metal, it grew it in 3, but all of those are just old cases with one more dose. In 6 that grew an oxide or a nitride, it grew no metal, but nothing else either. For 7 precursors, its temperatures of decomposition were a mean 219 K from the published ones (42% of the absolute temperature; +162 K with its sign), or 120 K (23%; +40 K) if their carbon can become graphite, against 85 K for guessing their median. Many of the published ones are only upper bounds, and one is disputed. On the old cases, which are no test of the changes, it grew the metal in 19 of the 24 that did (RPBE in 4, and rev-vdW-DF2 in 2 if every adsorbate crowds every other), and wrongly in 3 of the 11 that didn't. It was off by 78 K (16%; +58 K) in 18 lowest reported temperatures of growth, against 47 K for guessing, and by 267 K (50%; +255 K) in 8 of decomposition, or 126 K (24%; +37 K) with graphite, against 86 K. Temperatures outside 50 to 650 °C count as those ends, and without graphite 9 of the 15 precursors didn't decompose below 650 °C. Most of the processes that grew the metal burn the ligands of Ru, Rh or Ir, and none confirms the model's growth from a chloride, or of a silicide or an aluminide. The model also missed our pass mark on published processes for Co, Cu, Ni, Pt, W and four nitrides, with no silicide or aluminide among them. They were listed beforehand, but the model was then changed after runs on closely related cycles, and a few weren't calculated. In rev-vdW-DF2 it grew the metal in 13 of 15 that did (7 if every adsorbate crowds every other, and 4 in RPBE), though two of those were only a Cu precursor's own decomposition. The count stayed at 13 until more of nitrogen's steps were added, which made it 14, but that came after these results had been seen, so the gain is no test. It grew the metal in just 2 of 12 more that had been set aside as poorer tests. It grew a conducting nitride in 2 of 10 that did, and only from 450 °C. Of 28 that gave an oxide, another nitride or nothing, it wrongly grew the conductor in 11 (4 with that crowding), and nothing in 14. With O₂ or O₃ as the only co-reactant, all 12 processes of Co, Cu, Ni and W really gave oxides, but it gave the metal in 7. It was off by a mean 122 K (23% of the absolute temperature; +89 K with its sign) in 11 lowest reported temperatures of growth, most of all on the nitrides, against 79 K for guessing their median. In 11 temperatures of decomposition, many only bounds and none on Cu or Ni, it was off by 264 K (51%; +264 K), or 135 K (26%; +84 K) with graphite, against 66 K. Those figures count as 650 °C the 2 that didn't grow below that, and the 7 that didn't decompose (1 with graphite)."], "members": [{"member": "Al(C2H5)3", "note": "None up to 923 K in rev-vdW-DF2, r²SCAN+rVV10, optB88-vdW and RPBE. As the precursor lands, a ligand already lets go of much of its hold on the metal, so its binding includes that, and its first barriers aren't those of the whole molecule. Whether a search finds such a form is partly chance, and can make similar precursors' binding differ by over 2 eV. The precursor's carbon has no sink in the model's main runs, so any that stays shuts the face, and limits the growth by assumption. A lack of deposition by the precursor alone, or a window's upper end, is therefore no sign that it's stable. In the other limit, if its carbon can also become graphite with no barrier, which may be too easy, the precursor alone first goes on depositing at 450 °C in rev-vdW-DF2. Only bare C atoms and chains become graphite, so any other fragments can jam the face, and delay that by over 100 K."}, {"member": "Al(CH3)2Cl and then H2", "note": "None up to 923 K in rev-vdW-DF2, r²SCAN+rVV10, optB88-vdW and RPBE. With shared crowding, 848 K. The cycles already deposit from 473 K in rev-vdW-DF2 (solid AlN) and 498 K in r²SCAN+rVV10 (solid AlN), and only the favouring of that solid keeps this from counting. How much of it would form wasn't calculated. As the precursor lands, a ligand already lets go of much of its hold on the metal, so its binding includes that, and its first barriers aren't those of the whole molecule. Whether a search finds such a form is partly chance, and can make similar precursors' binding differ by over 2 eV. The precursor's carbon has no sink in the model's main runs, so any that stays shuts the face, and limits the growth by assumption. A lack of deposition by the precursor alone, or a window's upper end, is therefore no sign that it's stable. In the other limit, if its carbon can also become graphite with no barrier, which may be too easy, the precursor alone first goes on depositing at 450 °C in rev-vdW-DF2. Only bare C atoms and chains become graphite, so any other fragments can jam the face, and delay that by over 100 K. In rev-vdW-DF2 at 325 to 400 °C a dose converts or removes nearly all of the main solid in the one layer within reach, so with a deeper reach it might go on."}, {"member": "Al(CH3)3", "note": "None up to 923 K in rev-vdW-DF2, r²SCAN+rVV10, optB88-vdW and RPBE. As the precursor lands, a ligand already lets go of much of its hold on the metal, so its binding includes that, and its first barriers aren't those of the whole molecule. Whether a search finds such a form is partly chance, and can make similar precursors' binding differ by over 2 eV. The precursor's carbon has no sink in the model's main runs, so any that stays shuts the face, and limits the growth by assumption. A lack of deposition by the precursor alone, or a window's upper end, is therefore no sign that it's stable. In the other limit, if its carbon can also become graphite with no barrier, which may be too easy, the precursor alone first goes on depositing at 450 °C in rev-vdW-DF2. Only bare C atoms and chains become graphite, so any other fragments can jam the face, and delay that by over 100 K."}, {"member": "Al(CH3)3 and then H2", "note": "None up to 923 K in rev-vdW-DF2, r²SCAN+rVV10, optB88-vdW and RPBE. With shared crowding, 873 K. The cycles already deposit from 473 K in rev-vdW-DF2 (solid AlN) and 523 K in r²SCAN+rVV10 (solid AlN), and only the favouring of that solid keeps this from counting. How much of it would form wasn't calculated. As the precursor lands, a ligand already lets go of much of its hold on the metal, so its binding includes that, and its first barriers aren't those of the whole molecule. Whether a search finds such a form is partly chance, and can make similar precursors' binding differ by over 2 eV. The precursor's carbon has no sink in the model's main runs, so any that stays shuts the face, and limits the growth by assumption. A lack of deposition by the precursor alone, or a window's upper end, is therefore no sign that it's stable. In the other limit, if its carbon can also become graphite with no barrier, which may be too easy, the precursor alone first goes on depositing at 450 °C in rev-vdW-DF2. Only bare C atoms and chains become graphite, so any other fragments can jam the face, and delay that by over 100 K. In rev-vdW-DF2 at 300 and 375 to 400 °C a dose converts or removes nearly all of the main solid in the one layer within reach, so with a deeper reach it might go on."}, {"member": "Al(CH3CH(CH2)CH3)3", "note": "None up to 923 K in rev-vdW-DF2, r²SCAN+rVV10, optB88-vdW and RPBE. As the precursor lands, a ligand already lets go of much of its hold on the metal, so its binding includes that, and its first barriers aren't those of the whole molecule. Whether a search finds such a form is partly chance, and can make similar precursors' binding differ by over 2 eV. The precursor's carbon has no sink in the model's main runs, so any that stays shuts the face, and limits the growth by assumption. A lack of deposition by the precursor alone, or a window's upper end, is therefore no sign that it's stable. In the other limit, if its carbon can also become graphite with no barrier, which may be too easy, the precursor alone first goes on depositing at 450 °C in rev-vdW-DF2. Only bare C atoms and chains become graphite, so any other fragments can jam the face, and delay that by over 100 K."}, {"member": "Al(N(CH3)2)3 and then H2", "note": "None up to 923 K in rev-vdW-DF2, optB88-vdW and RPBE. As the precursor lands, a ligand already lets go of much of its hold on the metal, so its binding includes that, and its first barriers aren't those of the whole molecule. Whether a search finds such a form is partly chance, and can make similar precursors' binding differ by over 2 eV. The precursor's carbon has no sink in the model's main runs, so any that stays shuts the face, and limits the growth by assumption. A lack of deposition by the precursor alone, or a window's upper end, is therefore no sign that it's stable. In the other limit, if its carbon can also become graphite with no barrier, which may be too easy, the precursor alone first goes on depositing at 450 °C in rev-vdW-DF2. Only bare C atoms and chains become graphite, so any other fragments can jam the face, and delay that by over 100 K. At 300 to 350 °C in optB88-vdW the cycles don't settle, but swing, and their mean is given. Such swings need the model's uniform layer, and may not be real. In rev-vdW-DF2 at 300 to 400 °C a dose converts or removes nearly all of the main solid in the one layer within reach, so with a deeper reach it might go on.", "r²SCAN+rVV10": 648.0}, {"member": "AlCl3 and then H2", "note": "None up to 923 K in rev-vdW-DF2, r²SCAN+rVV10, optB88-vdW and RPBE. As the precursor lands, a ligand already lets go of much of its hold on the metal, so its binding includes that, and its first barriers aren't those of the whole molecule. Whether a search finds such a form is partly chance, and can make similar precursors' binding differ by over 2 eV. The precursor's carbon has no sink in the model's main runs, so any that stays shuts the face, and limits the growth by assumption. A lack of deposition by the precursor alone, or a window's upper end, is therefore no sign that it's stable. In the other limit, if its carbon can also become graphite with no barrier, which may be too easy, the precursor alone first goes on depositing at 450 °C in rev-vdW-DF2. Only bare C atoms and chains become graphite, so any other fragments can jam the face, and delay that by over 100 K."}, {"member": "AlH(CH3)2", "note": "None up to 923 K in rev-vdW-DF2, r²SCAN+rVV10, optB88-vdW and RPBE. As the precursor lands, a ligand already lets go of much of its hold on the metal, so its binding includes that, and its first barriers aren't those of the whole molecule. Whether a search finds such a form is partly chance, and can make similar precursors' binding differ by over 2 eV. The precursor's carbon has no sink in the model's main runs, so any that stays shuts the face, and limits the growth by assumption. A lack of deposition by the precursor alone, or a window's upper end, is therefore no sign that it's stable. In the other limit, if its carbon can also become graphite with no barrier, which may be too easy, the precursor alone first goes on depositing at 450 °C in rev-vdW-DF2. Only bare C atoms and chains become graphite, so any other fragments can jam the face, and delay that by over 100 K. Near or below the simulated amounts of Al(CH3)*, DFT's layers rebuild the face or react, so their saturation is unsure, and a real face may go on reacting."}, {"member": "AlH3(N(CH3)3)", "note": "None up to 923 K in rev-vdW-DF2, r²SCAN+rVV10, optB88-vdW and RPBE. As the precursor lands, a ligand already lets go of much of its hold on the metal, so its binding includes that, and its first barriers aren't those of the whole molecule. Whether a search finds such a form is partly chance, and can make similar precursors' binding differ by over 2 eV. The precursor's carbon has no sink in the model's main runs, so any that stays shuts the face, and limits the growth by assumption. A lack of deposition by the precursor alone, or a window's upper end, is therefore no sign that it's stable. In the other limit, if its carbon can also become graphite with no barrier, which may be too easy, the precursor alone first goes on depositing at 450 °C in rev-vdW-DF2. Only bare C atoms and chains become graphite, so any other fragments can jam the face, and delay that by over 100 K. In optB88-vdW the equations couldn't be integrated at some temperatures up to 400 °C, which count as giving no growth. In rev-vdW-DF2 at 300 to 400 °C a dose converts or removes nearly all of the main solid in the one layer within reach, so with a deeper reach it might go on."}, {"member": "AlI3 and then H2", "note": "None up to 923 K in optB88-vdW and RPBE. With shared crowding, 723 K. At 400 °C rev-vdW-DF2 favours solid C after Ni(iPr-amd)2, by 0.87 eV an atom; and AlN after AlI3, by 0.94 eV an atom. The model keeps such atoms on top, for another dose to remove, so a real film may be less pure, or that solid. As the precursor lands, a ligand already lets go of much of its hold on the metal, so its binding includes that, and its first barriers aren't those of the whole molecule. Whether a search finds such a form is partly chance, and can make similar precursors' binding differ by over 2 eV. The precursor's carbon has no sink in the model's main runs, so any that stays shuts the face, and limits the growth by assumption. A lack of deposition by the precursor alone, or a window's upper end, is therefore no sign that it's stable. In the other limit, if its carbon can also become graphite with no barrier, which may be too easy, the precursor alone first goes on depositing at 450 °C in rev-vdW-DF2. Only bare C atoms and chains become graphite, so any other fragments can jam the face, and delay that by over 100 K. In rev-vdW-DF2 at 400 °C a dose converts or removes nearly all of the main solid in the one layer within reach, so with a deeper reach it might go on.", "rev-vdW-DF2": 648.0, "r²SCAN+rVV10": 698.0}]}, {"quantity": "the width of the film's window of self-limited growth up to 400 °C, in K (25 for each temperature in it)", "methods_and_checks": ["Our own mean-field simulations of thermal ALD on one face of the film, every 25 °C from 50 to 650 °C, with rate constants from plane-wave DFT: rev-vdW-DF2's structures and vibrations, and each functional's single points. Doses are 10 Pa of the precursor for 2 s and 100 Pa of each co-reactant for 10 s. optB88-vdW is close kin to rev-vdW-DF2, and RPBE has no dispersion, which can give a molecule a false barrier to landing. The model has only the film's own surface and buries free carbon only where a quantity says so, so it can miss the decomposition that ends a real window. It assumes that by-products never return, so that an uphill cycle can run, that a dose of Si or B limits itself, and that just one layer of a compound film can react in a cycle, and mixes freely. It also assumes that H and a co-reactant's own species don't crowd the precursor's, though in DFT's layers they do. Many windows rest on that, so a note gives rev-vdW-DF2's value with shared crowding where it differs. Each cycle has its own list of steps, whose choice can change a carbon-bearing precursor's growth hundreds of times, and decide whether there is any. A full layer can jam, since a step's products need their whole size in it, which can give a false lack of growth. Growth can be very sensitive to those sizes: making one residue 7% smaller cut one cycle's a hundredfold, and giving fragments that differ only in H their own sizes, in place of one, moved some onsets by over 200 K, in several functionals alike. Growth counts as the film's where it's near its composition, the precursor doesn't go on depositing with its residues, and no one foreign solid stays favoured, with over one atom a nm² of its foreign elements on the face, through all the doses (in unlimited growth, the precursor's) of the last cycle, or of most of the last ones where they swing. One usually is after some dose, so a real film may be impure. Growth doesn't count as self-limited where a longer dose of the precursor, or of a co-reactant with Al or Zn, was found to raise the deposit steeply, to several layers. All four functionals put every checked deposition from a halide, a carbonyl or RuO4 too far uphill, by about half of its enthalpy's mean size, so a lack of growth, or etching, may be false even where they agree. This model missed our pass mark against published processes (70% of each outcome right, and temperatures within 50 K, better than guessing their median and 75% in order). So did an earlier version, whose cases guided its changes. It ran at its own doses, on flat faces, and is fitted to no case, but wasn't built blind to any. Growth counted, self-limited or not, at any temperature that the paper tried, unless one foreign solid stayed favoured. The figures are rev-vdW-DF2's. Its new cases are too few for a pass. Of 6 processes that grew the metal, it grew it in 3, but all of those are just old cases with one more dose. In 6 that grew an oxide or a nitride, it grew no metal, but nothing else either. For 7 precursors, its temperatures of decomposition were a mean 219 K from the published ones (42% of the absolute temperature; +162 K with its sign), or 120 K (23%; +40 K) if their carbon can become graphite, against 85 K for guessing their median. Many of the published ones are only upper bounds, and one is disputed. On the old cases, which are no test of the changes, it grew the metal in 19 of the 24 that did (RPBE in 4, and rev-vdW-DF2 in 2 if every adsorbate crowds every other), and wrongly in 3 of the 11 that didn't. It was off by 78 K (16%; +58 K) in 18 lowest reported temperatures of growth, against 47 K for guessing, and by 267 K (50%; +255 K) in 8 of decomposition, or 126 K (24%; +37 K) with graphite, against 86 K. Temperatures outside 50 to 650 °C count as those ends, and without graphite 9 of the 15 precursors didn't decompose below 650 °C. Most of the processes that grew the metal burn the ligands of Ru, Rh or Ir, and none confirms the model's growth from a chloride, or of a silicide or an aluminide. The model also missed our pass mark on published processes for Co, Cu, Ni, Pt, W and four nitrides, with no silicide or aluminide among them. They were listed beforehand, but the model was then changed after runs on closely related cycles, and a few weren't calculated. In rev-vdW-DF2 it grew the metal in 13 of 15 that did (7 if every adsorbate crowds every other, and 4 in RPBE), though two of those were only a Cu precursor's own decomposition. The count stayed at 13 until more of nitrogen's steps were added, which made it 14, but that came after these results had been seen, so the gain is no test. It grew the metal in just 2 of 12 more that had been set aside as poorer tests. It grew a conducting nitride in 2 of 10 that did, and only from 450 °C. Of 28 that gave an oxide, another nitride or nothing, it wrongly grew the conductor in 11 (4 with that crowding), and nothing in 14. With O₂ or O₃ as the only co-reactant, all 12 processes of Co, Cu, Ni and W really gave oxides, but it gave the metal in 7. It was off by a mean 122 K (23% of the absolute temperature; +89 K with its sign) in 11 lowest reported temperatures of growth, most of all on the nitrides, against 79 K for guessing their median. In 11 temperatures of decomposition, many only bounds and none on Cu or Ni, it was off by 264 K (51%; +264 K), or 135 K (26%; +84 K) with graphite, against 66 K. Those figures count as 650 °C the 2 that didn't grow below that, and the 7 that didn't decompose (1 with graphite)."], "members": [{"member": "Al(C2H5)3", "note": "As the precursor lands, a ligand already lets go of much of its hold on the metal, so its binding includes that, and its first barriers aren't those of the whole molecule. Whether a search finds such a form is partly chance, and can make similar precursors' binding differ by over 2 eV. The precursor's carbon has no sink in the model's main runs, so any that stays shuts the face, and limits the growth by assumption. A lack of deposition by the precursor alone, or a window's upper end, is therefore no sign that it's stable. In the other limit, if its carbon can also become graphite with no barrier, which may be too easy, the precursor alone first goes on depositing at 450 °C in rev-vdW-DF2. Only bare C atoms and chains become graphite, so any other fragments can jam the face, and delay that by over 100 K.", "rev-vdW-DF2": 0.0, "r²SCAN+rVV10": 0.0, "optB88-vdW": 0.0, "RPBE": 0.0}, {"member": "Al(CH3)2Cl and then H2", "note": "As the precursor lands, a ligand already lets go of much of its hold on the metal, so its binding includes that, and its first barriers aren't those of the whole molecule. Whether a search finds such a form is partly chance, and can make similar precursors' binding differ by over 2 eV. The precursor's carbon has no sink in the model's main runs, so any that stays shuts the face, and limits the growth by assumption. A lack of deposition by the precursor alone, or a window's upper end, is therefore no sign that it's stable. In the other limit, if its carbon can also become graphite with no barrier, which may be too easy, the precursor alone first goes on depositing at 450 °C in rev-vdW-DF2. Only bare C atoms and chains become graphite, so any other fragments can jam the face, and delay that by over 100 K. In rev-vdW-DF2 at 325 to 400 °C a dose converts or removes nearly all of the main solid in the one layer within reach, so with a deeper reach it might go on.", "rev-vdW-DF2": 0.0, "r²SCAN+rVV10": 0.0, "optB88-vdW": 0.0, "RPBE": 0.0}, {"member": "Al(CH3)3", "note": "As the precursor lands, a ligand already lets go of much of its hold on the metal, so its binding includes that, and its first barriers aren't those of the whole molecule. Whether a search finds such a form is partly chance, and can make similar precursors' binding differ by over 2 eV. The precursor's carbon has no sink in the model's main runs, so any that stays shuts the face, and limits the growth by assumption. A lack of deposition by the precursor alone, or a window's upper end, is therefore no sign that it's stable. In the other limit, if its carbon can also become graphite with no barrier, which may be too easy, the precursor alone first goes on depositing at 450 °C in rev-vdW-DF2. Only bare C atoms and chains become graphite, so any other fragments can jam the face, and delay that by over 100 K.", "rev-vdW-DF2": 0.0, "r²SCAN+rVV10": 0.0, "optB88-vdW": 0.0, "RPBE": 0.0}, {"member": "Al(CH3)3 and then H2", "note": "As the precursor lands, a ligand already lets go of much of its hold on the metal, so its binding includes that, and its first barriers aren't those of the whole molecule. Whether a search finds such a form is partly chance, and can make similar precursors' binding differ by over 2 eV. The precursor's carbon has no sink in the model's main runs, so any that stays shuts the face, and limits the growth by assumption. A lack of deposition by the precursor alone, or a window's upper end, is therefore no sign that it's stable. In the other limit, if its carbon can also become graphite with no barrier, which may be too easy, the precursor alone first goes on depositing at 450 °C in rev-vdW-DF2. Only bare C atoms and chains become graphite, so any other fragments can jam the face, and delay that by over 100 K. In rev-vdW-DF2 at 300 and 375 to 400 °C a dose converts or removes nearly all of the main solid in the one layer within reach, so with a deeper reach it might go on.", "rev-vdW-DF2": 0.0, "r²SCAN+rVV10": 0.0, "optB88-vdW": 0.0, "RPBE": 0.0}, {"member": "Al(CH3CH(CH2)CH3)3", "note": "As the precursor lands, a ligand already lets go of much of its hold on the metal, so its binding includes that, and its first barriers aren't those of the whole molecule. Whether a search finds such a form is partly chance, and can make similar precursors' binding differ by over 2 eV. The precursor's carbon has no sink in the model's main runs, so any that stays shuts the face, and limits the growth by assumption. A lack of deposition by the precursor alone, or a window's upper end, is therefore no sign that it's stable. In the other limit, if its carbon can also become graphite with no barrier, which may be too easy, the precursor alone first goes on depositing at 450 °C in rev-vdW-DF2. Only bare C atoms and chains become graphite, so any other fragments can jam the face, and delay that by over 100 K.", "rev-vdW-DF2": 0.0, "r²SCAN+rVV10": 0.0, "optB88-vdW": 0.0, "RPBE": 0.0}, {"member": "Al(N(CH3)2)3 and then H2", "note": "As the precursor lands, a ligand already lets go of much of its hold on the metal, so its binding includes that, and its first barriers aren't those of the whole molecule. Whether a search finds such a form is partly chance, and can make similar precursors' binding differ by over 2 eV. The precursor's carbon has no sink in the model's main runs, so any that stays shuts the face, and limits the growth by assumption. A lack of deposition by the precursor alone, or a window's upper end, is therefore no sign that it's stable. In the other limit, if its carbon can also become graphite with no barrier, which may be too easy, the precursor alone first goes on depositing at 450 °C in rev-vdW-DF2. Only bare C atoms and chains become graphite, so any other fragments can jam the face, and delay that by over 100 K. At 300 to 350 °C in optB88-vdW the cycles don't settle, but swing, and their mean is given. Such swings need the model's uniform layer, and may not be real. In rev-vdW-DF2 at 300 to 400 °C a dose converts or removes nearly all of the main solid in the one layer within reach, so with a deeper reach it might go on.", "rev-vdW-DF2": 0.0, "r²SCAN+rVV10": 50.0, "optB88-vdW": 0.0, "RPBE": 0.0}, {"member": "AlCl3 and then H2", "note": "As the precursor lands, a ligand already lets go of much of its hold on the metal, so its binding includes that, and its first barriers aren't those of the whole molecule. Whether a search finds such a form is partly chance, and can make similar precursors' binding differ by over 2 eV. The precursor's carbon has no sink in the model's main runs, so any that stays shuts the face, and limits the growth by assumption. A lack of deposition by the precursor alone, or a window's upper end, is therefore no sign that it's stable. In the other limit, if its carbon can also become graphite with no barrier, which may be too easy, the precursor alone first goes on depositing at 450 °C in rev-vdW-DF2. Only bare C atoms and chains become graphite, so any other fragments can jam the face, and delay that by over 100 K.", "rev-vdW-DF2": 0.0, "r²SCAN+rVV10": 0.0, "optB88-vdW": 0.0, "RPBE": 0.0}, {"member": "AlH(CH3)2", "note": "As the precursor lands, a ligand already lets go of much of its hold on the metal, so its binding includes that, and its first barriers aren't those of the whole molecule. Whether a search finds such a form is partly chance, and can make similar precursors' binding differ by over 2 eV. The precursor's carbon has no sink in the model's main runs, so any that stays shuts the face, and limits the growth by assumption. A lack of deposition by the precursor alone, or a window's upper end, is therefore no sign that it's stable. In the other limit, if its carbon can also become graphite with no barrier, which may be too easy, the precursor alone first goes on depositing at 450 °C in rev-vdW-DF2. Only bare C atoms and chains become graphite, so any other fragments can jam the face, and delay that by over 100 K. Near or below the simulated amounts of Al(CH3)*, DFT's layers rebuild the face or react, so their saturation is unsure, and a real face may go on reacting.", "rev-vdW-DF2": 0.0, "r²SCAN+rVV10": 0.0, "optB88-vdW": 0.0, "RPBE": 0.0}, {"member": "AlH3(N(CH3)3)", "note": "As the precursor lands, a ligand already lets go of much of its hold on the metal, so its binding includes that, and its first barriers aren't those of the whole molecule. Whether a search finds such a form is partly chance, and can make similar precursors' binding differ by over 2 eV. The precursor's carbon has no sink in the model's main runs, so any that stays shuts the face, and limits the growth by assumption. A lack of deposition by the precursor alone, or a window's upper end, is therefore no sign that it's stable. In the other limit, if its carbon can also become graphite with no barrier, which may be too easy, the precursor alone first goes on depositing at 450 °C in rev-vdW-DF2. Only bare C atoms and chains become graphite, so any other fragments can jam the face, and delay that by over 100 K. In optB88-vdW the equations couldn't be integrated at some temperatures up to 400 °C, which count as giving no growth. In rev-vdW-DF2 at 300 to 400 °C a dose converts or removes nearly all of the main solid in the one layer within reach, so with a deeper reach it might go on.", "rev-vdW-DF2": 0.0, "r²SCAN+rVV10": 0.0, "optB88-vdW": 0.0, "RPBE": 0.0}, {"member": "AlI3 and then H2", "note": "With shared crowding, 0 K. At 400 °C rev-vdW-DF2 favours solid C after Ni(iPr-amd)2, by 0.87 eV an atom; and AlN after AlI3, by 0.94 eV an atom. The model keeps such atoms on top, for another dose to remove, so a real film may be less pure, or that solid. As the precursor lands, a ligand already lets go of much of its hold on the metal, so its binding includes that, and its first barriers aren't those of the whole molecule. Whether a search finds such a form is partly chance, and can make similar precursors' binding differ by over 2 eV. The precursor's carbon has no sink in the model's main runs, so any that stays shuts the face, and limits the growth by assumption. A lack of deposition by the precursor alone, or a window's upper end, is therefore no sign that it's stable. In the other limit, if its carbon can also become graphite with no barrier, which may be too easy, the precursor alone first goes on depositing at 450 °C in rev-vdW-DF2. Only bare C atoms and chains become graphite, so any other fragments can jam the face, and delay that by over 100 K. In rev-vdW-DF2 at 400 °C a dose converts or removes nearly all of the main solid in the one layer within reach, so with a deeper reach it might go on.", "rev-vdW-DF2": 50.0, "r²SCAN+rVV10": 0.0, "optB88-vdW": 0.0, "RPBE": 0.0}], "agreement": {"margin": 25.0, "all methods but RPBE": {"on_each_member's_sign": {"agree": 0, "disagree": 0, "too_close_to_tell": 10}, "on_each_pair's_order": {"agree": 0, "disagree": 1, "too_close_to_tell": 44}}, "all methods": {"on_each_member's_sign": {"agree": 0, "disagree": 0, "too_close_to_tell": 10}, "on_each_pair's_order": {"agree": 0, "disagree": 1, "too_close_to_tell": 44}}, "r²SCAN+rVV10 against rev-vdW-DF2": {"on_each_member's_sign": {"agree": 0, "disagree": 0, "too_close_to_tell": 10}, "on_each_pair's_order": {"agree": 0, "disagree": 1, "too_close_to_tell": 44}, "mean_difference": 0.0, "mean_absolute_difference_as_percent_of_the_mean_size": null, "mean_absolute_difference_in_changes_between_members_as_percent_of_their_mean_size": null}, "optB88-vdW against rev-vdW-DF2": {"on_each_member's_sign": {"agree": 0, "disagree": 0, "too_close_to_tell": 10}, "on_each_pair's_order": {"agree": 0, "disagree": 0, "too_close_to_tell": 45}, "mean_difference": -5.0, "mean_absolute_difference_as_percent_of_the_mean_size": null, "mean_absolute_difference_in_changes_between_members_as_percent_of_their_mean_size": null}, "RPBE against rev-vdW-DF2": {"on_each_member's_sign": {"agree": 0, "disagree": 0, "too_close_to_tell": 10}, "on_each_pair's_order": {"agree": 0, "disagree": 0, "too_close_to_tell": 45}, "mean_difference": -5.0, "mean_absolute_difference_as_percent_of_the_mean_size": null, "mean_absolute_difference_in_changes_between_members_as_percent_of_their_mean_size": null}}}]}